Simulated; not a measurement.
{"material": "I-42d ZnGeP₂(110) on Pm-3m Sr₃BiN(110)", "family": "junctions of semiconductors and insulators", "design": {"substrate": "Sr3BiN", "film": "ZnGeP2", "fit": 1}, "method": "One abrupt interface between two stoichiometric slabs in vacuum, at 0 K, with the film strained to the substrate. Indices are on the axes of each space group's standard setting. Each crystal was relaxed beforehand in r²SCAN+rVV10 in VASP. The learned potential PET-MAD ranked its faces and endings, and with D3 chose the arrangement, and but for magnetic metals and some other magnets set the film's thinning and inner displacements and each slab's far face, which DFT holds as they are. r²SCAN+rVV10 in our DFT code (PAW, 480 eV, dipole correction) relaxed up to 6 Å on each side of the interface, and the same atoms of each slab alone, for up to three pairs of endings. The values are those of the pair with the highest work of separation less the cost of its two cuts, which is the potential's less what the bare slabs gain in DFT. Band edges are those of the unstrained bulk crystals in HSE06, plus any spin–orbit shift, lined up by the atoms' potentials in each slab's middle, and followed to the interface along any field there. The spin–orbit shifts of Sr₃BiN are HSE06's own, on that build. They're how far the whole zone's edges move, against the mean potential, when the coupling is turned on. The spin–orbit shifts of ZnGeP₂ are from r²SCAN in VASP.", "check_against_measurements": {"summary": "The valence offsets were compared with published measurements on 103 pairs, whatever face was measured, and the conduction offsets on 40, many of them derived from measured gaps. They were 0.91 and 0.93 eV off (root mean square). Half of the valence offsets were within 0.38 eV, but 19 missed by over 1 eV, and the worst by 3.9 eV. Sorted afterwards, those with a face that is said to be made neutral by a partly filled plane, or with a warning of a field, did no better than predicting no change, and those with a gap of over 6 eV were about 1.2 eV off. The work and the dipole are unchecked. About a fifth of the library was added after this comparison: most of its magnets, ordered alloys and semimetals, every crystal of over 24 atoms, and those with Pr, Nd or a noble gas.", "properties": {"valence offset": {"bar": "missed, with a mean error in a change of 0.92 eV, against a bar of 0.35 and 1.76 for predicting no change", "least_change_taken_as_resolved": "0.95 eV"}, "conduction offset": {"bar": "missed, with a mean error in a change of 0.70 eV, against a bar of 0.35 and 1.42 for predicting no change", "least_change_taken_as_resolved": "0.95 eV"}}}, "known_limit": "Our DFT code often warns that a k-mesh, which is shifted off Γ, lacks the crystal's symmetry. For 107 bulk crystals with that warning, the HSE06 gaps were within 0.1 eV of VASP's. Its effect on the slabs is untested.", "warnings": ["Nothing tests how far the two crystals would react in time, or whether this interface could be grown. Other faces, endings or oxygen contents can give very different values."], "caution": "Some of these results are doubtful; see the notes after them.", "substrate": {"formula": "Sr3BiN", "space_group": "Pm-3m", "lattice_lengths_A": [5.209, 5.209, 5.209], "face": "(110)", "cells_in_the_ending": 1, "outer_planes_before_relaxing": "Sr, SrBiN at 1.8 Å (the cut goes through a plane of Sr₂, and leaves it partly filled, with Sr)", "on_the_relaxed_bare_face": "each element's outermost atom lies at a depth of 0.0 Å for Sr, 1.4 Å for N and 1.5 Å for Bi", "hse06_gap_eV": 0.58, "r2scan_rvv10_gap_without_spin_orbit_coupling_eV": 0.55, "spin_orbit_coupling_included": true, "bare_ionisation_energy_eV": 1.77, "bare_electron_affinity_eV": 1.2}, "film": {"formula": "ZnGeP2", "space_group": "I-42d", "lattice_lengths_A": [5.432, 5.432, 10.681], "face": "(110)", "cells_in_the_ending": 1, "outer_planes_before_relaxing": "ZnGeP₂, ZnGeP₂ at 1.9 Å", "on_the_relaxed_bare_face": "each element's outermost atom lies at a depth of 0.0 Å for P, 0.8 Å for Ge and 0.8 Å for Zn", "note": "The lattice lengths are the unstrained crystal's, and the bare levels the strained film's.", "hse06_gap_eV": 1.86, "r2scan_rvv10_gap_without_spin_orbit_coupling_eV": 1.39, "spin_orbit_coupling_included": true, "bare_ionisation_energy_eV": 5.61, "bare_electron_affinity_eV": 3.75}, "fit": "2 cells of ZnGeP₂(110) on 2 of Sr₃BiN(110), with [1-10] along [1-10], in 76.7 Å² and 156 atoms; the film is strained by −2.5% and −4.1% in the plane and +1.8% along its normal", "values": {"valence_offset_eV": null, "conduction_offset_eV": null, "work_of_separation_J_per_m2": 0.9, "shortest_distance_across_A": 3.01, "interface_dipole_eV": null, "alignment": null}, "standard_errors": {}, "definitions": {"valence_offset_eV": "The film's valence edge less the substrate's.", "conduction_offset_eV": "The film's conduction edge less the substrate's.", "work_of_separation_J_per_m2": "The energy to part the interface into two relaxed slabs, with the film still strained.", "shortest_distance_across_A": "The shortest distance between an atom of the substrate and one of the film.", "interface_dipole_eV": "How far joining raises the film's levels against the substrate's, from where a common vacuum level puts them."}, "search": ["the learned potential PET-MAD, with D3's dispersion, relaxed 32 placings, and has a work of separation of 1.04 J/m² for this one", "Sr₃BiN ends, before relaxing and in one cell of its face, in Sr, SrBiN at 1.8 Å (the cut goes through a plane of Sr₂, and leaves it partly filled, with Sr)", "ZnGeP₂ ends, before relaxing and in one cell of its face, in ZnGeP₂, ZnGeP₂ at 1.9 Å"], "other_endings": [], "bonding": "shortest distance across 3.01 Å (Ge–Sr, the film's atom first); contacts within 1.17 times their covalent radii and 0.7 Å of both atoms' shortest: Ge–Sr 1.3 per nm² at 3.01 Å, P–Sr 9.1 per nm² at 3.05–3.52 Å, Zn–Sr 2.6 per nm² at 3.40–3.58 Å", "structure": {"cell_A": [[0.0, 7.367, 0.0], [-10.418, 0.0, 0.0], [0.0, 0.0, 60.48]], "symbols": "Sr Sr Bi N Sr Sr Sr Bi N Sr Sr Sr Bi N Sr Sr Sr Bi N Sr Sr Sr Bi N Sr Sr Sr Bi N Sr Sr Sr Bi N Sr Sr Sr Bi N Sr Sr Sr Bi N Sr Sr Sr Bi N Sr Sr Sr Bi N Sr Sr Sr Bi N Sr P Zn Ge P P Zn Ge P P Zn Ge P P Zn Ge P P Zn Ge P P Zn Ge P P Zn Ge P P Zn Ge P P Zn Ge P P Zn Ge P P Zn Ge P P Zn Ge P P Zn Ge P P Zn Ge P P Zn Ge P P Zn Ge P P Zn Ge P P Zn Ge P P Zn Ge P P Zn Ge P P Zn Ge P P Zn Ge P P Zn Ge P P Zn Ge P", "substrate_atoms": 60, "positions_from_the_learned_potential_A": [[-2.6, 2.09, 7.57], [-5.21, 7.15, 8.89], [-5.21, 3.57, 9.1], [-2.61, 0.22, 8.96], [-2.6, 5.4, 10.63], [-2.6, 1.71, 10.98], [-5.21, 3.68, 12.65], [-5.21, 0.0, 12.65], [-2.6, 3.68, 12.65], [-2.6, 1.84, 14.49], [-2.6, 5.53, 14.49], [-5.21, 0.0, 16.34], [-5.21, 3.68, 16.34], [-2.6, 0.0, 16.34], [-2.6, 5.53, 18.18], [-2.6, 1.84, 18.18], [-5.21, 3.68, 20.02], [-5.21, 0.0, 20.02], [-2.6, 3.68, 20.02], [-2.6, 1.84, 21.86], [-2.6, 5.53, 21.86], [-5.22, 0.03, 23.7], [-5.21, 3.63, 23.58], [-2.61, 7.37, 23.6], [-2.59, 5.4, 25.46], [-2.61, 1.8, 25.76], [-5.15, 3.37, 27.97], [-5.22, 7.23, 27.09], [-2.61, 3.86, 27.37], [-2.58, 5.83, 28.93], [-7.81, 2.09, 7.57], [-10.42, 7.15, 8.89], [-10.42, 3.57, 9.1], [-7.82, 0.22, 8.96], [-7.81, 5.4, 10.63], [-7.81, 1.71, 10.98], [0.0, 3.68, 12.65], [0.0, 0.0, 12.65], [-7.81, 3.68, 12.65], [-7.81, 1.84, 14.49], [-7.81, 5.53, 14.49], [0.0, 0.0, 16.34], [0.0, 3.68, 16.34], [-7.81, 0.0, 16.34], [-7.81, 5.53, 18.18], [-7.81, 1.84, 18.18], [0.0, 3.68, 20.02], [0.0, 0.0, 20.02], [-7.81, 3.68, 20.02], [-7.81, 1.84, 21.86], [-7.81, 5.53, 21.86], [-10.41, 0.04, 23.69], [-10.42, 3.64, 23.57], [-7.81, 7.36, 23.59], [-7.8, 5.38, 25.48], [-7.8, 1.79, 25.81], [-10.41, 3.33, 27.99], [-0.03, 7.27, 27.05], [-7.81, 3.83, 27.41], [-7.97, 5.79, 28.92], [-7.58, 0.05, 52.91], [-3.54, 5.51, 52.13], [-8.67, 5.67, 52.15], [-2.34, 0.07, 52.64], [-5.12, 1.84, 50.57], [-6.58, 0.05, 50.72], [-6.45, 3.7, 50.59], [-5.16, 5.59, 50.51], [-2.5, 0.04, 48.63], [-9.08, 5.56, 48.58], [-3.88, 5.59, 48.6], [-7.74, 0.06, 48.62], [-5.14, 5.58, 46.67], [-6.5, 3.73, 46.65], [-6.49, 0.04, 46.65], [-5.14, 1.88, 46.64], [-7.75, 0.04, 44.72], [-3.89, 5.57, 44.7], [-9.09, 5.57, 44.7], [-2.54, 0.05, 44.68], [-5.14, 1.9, 42.76], [-6.5, 0.05, 42.74], [-6.49, 3.73, 42.74], [-5.14, 5.56, 42.73], [-2.54, 0.04, 40.81], [-9.1, 5.57, 40.79], [-3.88, 5.57, 40.79], [-7.75, 0.05, 40.77], [-5.14, 5.58, 38.85], [-6.5, 3.73, 38.83], [-6.49, 0.04, 38.83], [-5.14, 1.88, 38.82], [-7.75, 0.04, 36.9], [-3.89, 5.57, 36.88], [-9.09, 5.57, 36.88], [-2.54, 0.05, 36.86], [-5.16, 1.88, 34.95], [-6.53, 0.03, 34.91], [-6.49, 3.74, 34.93], [-5.13, 5.57, 34.91], [-2.55, 0.04, 33.0], [-3.94, 1.9, 32.93], [-3.87, 5.51, 32.95], [-7.65, 0.06, 32.87], [-5.02, 5.62, 30.92], [-6.05, 3.6, 31.46], [-6.37, 0.21, 30.87], [-4.8, 1.86, 30.76], [-2.37, 3.73, 52.91], [-8.75, 1.83, 52.13], [-3.46, 1.99, 52.15], [-7.55, 3.76, 52.64], [-10.33, 5.53, 50.57], [-1.37, 3.73, 50.72], [-1.24, 0.02, 50.59], [-10.37, 1.91, 50.51], [-7.71, 3.72, 48.63], [-3.87, 1.88, 48.58], [-9.09, 1.9, 48.6], [-2.53, 3.74, 48.62], [-10.35, 1.9, 46.67], [-1.29, 0.05, 46.65], [-1.28, 3.73, 46.65], [-10.35, 5.56, 46.64], [-2.54, 3.72, 44.72], [-9.1, 1.89, 44.7], [-3.88, 1.89, 44.7], [-7.75, 3.74, 44.68], [-10.35, 5.58, 42.76], [-1.29, 3.73, 42.74], [-1.28, 0.04, 42.74], [-10.35, 1.88, 42.73], [-7.75, 3.72, 40.81], [-3.89, 1.89, 40.79], [-9.09, 1.89, 40.79], [-2.54, 3.74, 40.77], [-10.35, 1.9, 38.85], [-1.29, 0.05, 38.83], [-1.28, 3.73, 38.83], [-10.35, 5.56, 38.82], [-2.54, 3.72, 36.9], [-9.1, 1.89, 36.88], [-3.88, 1.89, 36.88], [-7.75, 3.74, 36.86], [-10.31, 5.59, 34.91], [-1.23, 3.73, 34.97], [-1.27, 0.05, 34.93], [-10.31, 1.87, 34.89], [-7.75, 3.76, 32.99], [-9.12, 5.63, 32.83], [-9.04, 1.87, 32.92], [-2.5, 3.69, 33.06], [-10.21, 1.89, 30.93], [-0.82, 7.29, 31.46], [-1.42, 3.56, 31.02], [-10.35, 5.33, 30.8]], "relaxed_positions_A": [[-2.6, 2.09, 7.57], [-5.21, 7.15, 8.89], [-5.21, 3.57, 9.1], [-2.61, 0.22, 8.96], [-2.6, 5.4, 10.63], [-2.6, 1.71, 10.98], [-5.21, 3.68, 12.65], [-5.21, 0.0, 12.65], [-2.6, 3.68, 12.65], [-2.6, 1.84, 14.49], [-2.6, 5.53, 14.49], [-5.21, 0.0, 16.34], [-5.21, 3.68, 16.34], [-2.6, 0.0, 16.34], [-2.6, 5.53, 18.18], [-2.6, 1.84, 18.18], [-5.21, 3.68, 20.02], [-5.21, 0.0, 20.02], [-2.6, 3.68, 20.02], [-2.6, 1.84, 21.86], [-2.6, 5.53, 21.86], [-5.21, 0.02, 23.68], [-5.2, 3.65, 23.63], [-2.61, 7.37, 23.66], [-2.56, 5.39, 25.45], [-2.59, 1.77, 25.74], [-5.12, 3.4, 27.89], [-5.23, 7.19, 27.11], [-2.56, 3.88, 27.4], [-2.6, 5.91, 28.88], [-7.81, 2.09, 7.57], [-10.42, 7.15, 8.89], [-10.42, 3.57, 9.1], [-7.82, 0.22, 8.96], [-7.81, 5.4, 10.63], [-7.81, 1.71, 10.98], [0.0, 3.68, 12.65], [0.0, 0.0, 12.65], [-7.81, 3.68, 12.65], [-7.81, 1.84, 14.49], [-7.81, 5.53, 14.49], [0.0, 0.0, 16.34], [0.0, 3.68, 16.34], [-7.81, 0.0, 16.34], [-7.81, 5.53, 18.18], [-7.81, 1.84, 18.18], [0.0, 3.68, 20.02], [0.0, 0.0, 20.02], [-7.81, 3.68, 20.02], [-7.81, 1.84, 21.86], [-7.81, 5.53, 21.86], [-10.41, 0.04, 23.68], [-10.42, 3.64, 23.62], [-7.81, 7.36, 23.62], [-7.81, 5.38, 25.43], [-7.79, 1.76, 25.77], [-10.41, 3.38, 27.84], [-0.0, 7.26, 27.08], [-7.8, 3.8, 27.33], [-7.91, 5.69, 28.88], [-7.6, 0.04, 52.85], [-3.56, 5.51, 52.07], [-8.69, 5.67, 52.08], [-2.36, 0.07, 52.58], [-5.14, 1.84, 50.5], [-6.6, 0.04, 50.66], [-6.47, 3.7, 50.53], [-5.18, 5.58, 50.45], [-2.52, 0.03, 48.57], [-9.11, 5.56, 48.52], [-3.9, 5.58, 48.53], [-7.76, 0.06, 48.56], [-5.16, 5.57, 46.61], [-6.52, 3.73, 46.59], [-6.51, 0.04, 46.59], [-5.16, 1.87, 46.57], [-7.77, 0.03, 44.65], [-3.91, 5.57, 44.64], [-9.11, 5.57, 44.64], [-2.56, 0.05, 44.62], [-5.16, 1.89, 42.7], [-6.52, 0.04, 42.68], [-6.51, 3.72, 42.68], [-5.16, 5.56, 42.66], [-2.56, 0.03, 40.74], [-9.12, 5.57, 40.73], [-3.9, 5.57, 40.73], [-7.77, 0.05, 40.71], [-5.16, 5.57, 38.79], [-6.52, 3.73, 38.77], [-6.51, 0.04, 38.77], [-5.16, 1.87, 38.75], [-7.77, 0.03, 36.83], [-3.91, 5.57, 36.81], [-9.11, 5.57, 36.82], [-2.56, 0.05, 36.8], [-5.18, 1.88, 34.86], [-6.55, 0.02, 34.85], [-6.51, 3.75, 34.87], [-5.14, 5.57, 34.83], [-2.61, 0.06, 32.97], [-4.04, 1.89, 32.81], [-3.92, 5.54, 32.84], [-7.6, 0.01, 32.76], [-5.03, 5.61, 30.8], [-6.05, 3.58, 31.34], [-6.39, 0.21, 30.67], [-4.8, 1.85, 30.63], [-2.39, 3.73, 52.85], [-8.77, 1.82, 52.07], [-3.48, 1.98, 52.08], [-7.57, 3.75, 52.58], [-10.35, 5.52, 50.5], [-1.39, 3.73, 50.66], [-1.26, 0.01, 50.53], [-10.39, 1.9, 50.45], [-7.73, 3.71, 48.57], [-3.9, 1.87, 48.52], [-9.11, 1.9, 48.53], [-2.55, 3.74, 48.56], [-10.37, 1.89, 46.61], [-1.31, 0.04, 46.59], [-1.3, 3.72, 46.59], [-10.37, 5.56, 46.57], [-2.56, 3.72, 44.65], [-9.12, 1.88, 44.64], [-3.9, 1.88, 44.64], [-7.77, 3.73, 44.62], [-10.37, 5.57, 42.7], [-1.31, 3.73, 42.68], [-1.3, 0.04, 42.68], [-10.37, 1.87, 42.66], [-7.77, 3.72, 40.74], [-3.91, 1.88, 40.73], [-9.11, 1.88, 40.73], [-2.56, 3.73, 40.71], [-10.37, 1.89, 38.79], [-1.31, 0.04, 38.77], [-1.3, 3.72, 38.77], [-10.37, 5.56, 38.75], [-2.56, 3.72, 36.83], [-9.12, 1.88, 36.81], [-3.9, 1.88, 36.82], [-7.77, 3.73, 36.8], [-10.34, 5.58, 34.83], [-1.24, 3.71, 34.92], [-1.29, 0.04, 34.88], [-10.31, 1.85, 34.8], [-7.75, 3.74, 32.9], [-9.11, 5.62, 32.81], [-8.99, 1.81, 32.87], [-2.58, 3.68, 33.01], [-10.17, 1.9, 30.81], [-0.92, 7.39, 31.43], [-1.02, 3.67, 31.4], [-10.37, 5.47, 30.67]], "largest_force_eV_per_A": 0.045}, "notes_on_the_results": {"warnings": ["Sr₃BiN's bare levels, and so the dipole, are those of its partly filled plane, and may be far from a real surface's. So may the line-up, where the crystals hardly bond.", "The joined cell has next to no gap in r²SCAN, so the offsets depend on how the states there are filled.", "The comparison with measurements had no search of the whole zone, and took every spin–orbit shift from r²SCAN, so it doesn't test how the edges of Sr₃BiN are found here."], "why_null": "Values of valence_offset_eV, conduction_offset_eV, interface_dipole_eV and alignment that aren't known to be sound are left out."}, "run_times": ["structure search with the learned potential PET-MAD and D3 (156 atoms): 282 s on 16 vCPUs (AMD EPYC).", "r²SCAN+rVV10 potentials and edges of a bulk crystal in our DFT code, 2 runs (5 to 8 atoms): 5 s each on 16 vCPUs (AMD EPYC).", "HSE06 band edges of a bulk crystal in our DFT code, 2 runs (5 to 8 atoms): 6 to 21 s each on 16 vCPUs (AMD EPYC).", "r²SCAN+rVV10 relaxation of a slab in our DFT code, 3 runs (60 to 156 atoms): 77 to 1,046 s each on 16 vCPUs (Intel Xeon).", "r²SCAN+rVV10 single point of a slab in our DFT code, 3 runs (60 to 156 atoms): 50 to 293 s each on 16 vCPUs (Intel Xeon).", "HSE06 band edges of Sr₃BiN, at listed points and over the zone, in our DFT code (5 atoms): 8 s on 16 vCPUs (AMD EPYC).", "HSE06 band edges of Sr₃BiN over the zone, without and with spin–orbit coupling, each started from r²SCAN, in our DFT code (5 atoms): 65 s on 16 vCPUs (Intel Xeon).", "HSE06 band edges of ZnGeP₂, at listed points and over the zone, in our DFT code (8 atoms): 14 s on 16 vCPUs (AMD EPYC)."]}